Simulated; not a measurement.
{"series": "Paramagnetic pairs with a vacancy of O in orthorhombic Si₂N₂O, at the charge -1", "what_changes": "its partner (a small v is a vacancy)", "about": "These values are gathered from the members' own records, and the series may have further members that aren't given here. A pair of members is compared in the methods that have both. The methods disagree on it if two put it in opposite orders, each by more than any stated margin, and it's otherwise too close to tell if one is within that margin. Signs are counted likewise. A percentage is null where the mean size is within the margin. Agreement between methods doesn't show that they're right.", "quantities": [{"quantity": "the principal hyperfine coupling of ¹⁴N, for the shell and along the axis where it's largest in HSE06, in MHz", "methods_and_checks": ["These are calculated by DFT in VASP, in HSE06, a dielectric-dependent PBE0, r²SCAN and PBEsol, all at HSE06's static structure, with no spin–orbit coupling. Even in the hybrids, a small isotropic part can be off by tens of per cent or more for that reason, as each record's tests on radicals show. Each cell has one k-point. For the same spin density a coupling goes as 1/S. Against measured couplings, HSE06's median error in size was 7% for nuclei other than transition-metal guests' own, which passed our check, and 39% for those, which missed it: d³ and d⁵ ions were too small, and the d⁷ and d⁸ ions of Co, Ni and Cu too large."], "members": [{"member": "v_O, S = 1/2", "HSE06": 19.3, "DD-PBE0": 19.2, "r²SCAN": 20.4, "PBEsol": 19.8}, {"member": "v_Si, S = 1/2", "HSE06": 123.0, "DD-PBE0": 127.0, "r²SCAN": 139.0, "PBEsol": 95.8}], "agreement": {"margin": 1.0, "all methods": {"on_each_member's_sign": {"agree": 2, "disagree": 0}, "on_each_pair's_order": {"agree": 1, "disagree": 0}}, "DD-PBE0 against HSE06": {"on_each_member's_sign": {"agree": 2, "disagree": 0}, "on_each_pair's_order": {"agree": 1, "disagree": 0}, "mean_difference": 1.95, "mean_absolute_difference_as_percent_of_the_mean_size": 2.9, "mean_absolute_difference_in_changes_between_members_as_percent_of_their_mean_size": 4.0}, "r²SCAN against HSE06": {"on_each_member's_sign": {"agree": 2, "disagree": 0}, "on_each_pair's_order": {"agree": 1, "disagree": 0}, "mean_difference": 8.55, "mean_absolute_difference_as_percent_of_the_mean_size": 12.0, "mean_absolute_difference_in_changes_between_members_as_percent_of_their_mean_size": 14.4}, "PBEsol against HSE06": {"on_each_member's_sign": {"agree": 2, "disagree": 0}, "on_each_pair's_order": {"agree": 1, "disagree": 0}, "mean_difference": -13.4, "mean_absolute_difference_as_percent_of_the_mean_size": 19.5, "mean_absolute_difference_in_changes_between_members_as_percent_of_their_mean_size": 26.7}}}, {"quantity": "the principal hyperfine coupling of ¹⁷O, for the shell and along the axis where it's largest in HSE06, in MHz", "methods_and_checks": ["These are calculated by DFT in VASP, in HSE06, a dielectric-dependent PBE0, r²SCAN and PBEsol, all at HSE06's static structure, with no spin–orbit coupling. Even in the hybrids, a small isotropic part can be off by tens of per cent or more for that reason, as each record's tests on radicals show. Each cell has one k-point. For the same spin density a coupling goes as 1/S. Against measured couplings, HSE06's median error in size was 7% for nuclei other than transition-metal guests' own, which passed our check, and 39% for those, which missed it: d³ and d⁵ ions were too small, and the d⁷ and d⁸ ions of Co, Ni and Cu too large."], "members": [{"member": "v_O, S = 1/2", "HSE06": -3.25, "DD-PBE0": -3.13, "r²SCAN": -3.43, "PBEsol": -4.04}, {"member": "v_Si, S = 1/2", "HSE06": 3.52, "DD-PBE0": 3.51, "r²SCAN": 3.89, "PBEsol": 3.64}], "agreement": {"margin": 1.0, "all methods": {"on_each_member's_sign": {"agree": 2, "disagree": 0}, "on_each_pair's_order": {"agree": 1, "disagree": 0}}, "DD-PBE0 against HSE06": {"on_each_member's_sign": {"agree": 2, "disagree": 0}, "on_each_pair's_order": {"agree": 1, "disagree": 0}, "mean_difference": 0.055, "mean_absolute_difference_as_percent_of_the_mean_size": 1.9, "mean_absolute_difference_in_changes_between_members_as_percent_of_their_mean_size": 1.9}, "r²SCAN against HSE06": {"on_each_member's_sign": {"agree": 2, "disagree": 0}, "on_each_pair's_order": {"agree": 1, "disagree": 0}, "mean_difference": 0.095, "mean_absolute_difference_as_percent_of_the_mean_size": 8.1, "mean_absolute_difference_in_changes_between_members_as_percent_of_their_mean_size": 8.1}, "PBEsol against HSE06": {"on_each_member's_sign": {"agree": 2, "disagree": 0}, "on_each_pair's_order": {"agree": 1, "disagree": 0}, "mean_difference": -0.335, "mean_absolute_difference_as_percent_of_the_mean_size": 13.4, "mean_absolute_difference_in_changes_between_members_as_percent_of_their_mean_size": 13.4}}}, {"quantity": "the principal hyperfine coupling of ²⁹Si, for the shell and along the axis where it's largest in HSE06, in MHz", "methods_and_checks": ["These are calculated by DFT in VASP, in HSE06, a dielectric-dependent PBE0, r²SCAN and PBEsol, all at HSE06's static structure, with no spin–orbit coupling. Even in the hybrids, a small isotropic part can be off by tens of per cent or more for that reason, as each record's tests on radicals show. Each cell has one k-point. For the same spin density a coupling goes as 1/S. Against measured couplings, HSE06's median error in size was 7% for nuclei other than transition-metal guests' own, which passed our check, and 39% for those, which missed it: d³ and d⁵ ions were too small, and the d⁷ and d⁸ ions of Co, Ni and Cu too large."], "members": [{"member": "v_O, S = 1/2", "HSE06": -62.7, "DD-PBE0": -61.3, "r²SCAN": -65.7, "PBEsol": -67.1}, {"member": "v_Si, S = 1/2", "HSE06": 35.4, "DD-PBE0": 37.3, "r²SCAN": 35.5, "PBEsol": 26.5}], "agreement": {"margin": 1.0, "all methods": {"on_each_member's_sign": {"agree": 2, "disagree": 0}, "on_each_pair's_order": {"agree": 1, "disagree": 0}}, "DD-PBE0 against HSE06": {"on_each_member's_sign": {"agree": 2, "disagree": 0}, "on_each_pair's_order": {"agree": 1, "disagree": 0}, "mean_difference": 1.65, "mean_absolute_difference_as_percent_of_the_mean_size": 3.4, "mean_absolute_difference_in_changes_between_members_as_percent_of_their_mean_size": 0.5}, "r²SCAN against HSE06": {"on_each_member's_sign": {"agree": 2, "disagree": 0}, "on_each_pair's_order": {"agree": 1, "disagree": 0}, "mean_difference": -1.45, "mean_absolute_difference_as_percent_of_the_mean_size": 3.2, "mean_absolute_difference_in_changes_between_members_as_percent_of_their_mean_size": 3.2}, "PBEsol against HSE06": {"on_each_member's_sign": {"agree": 2, "disagree": 0}, "on_each_pair's_order": {"agree": 1, "disagree": 0}, "mean_difference": -6.65, "mean_absolute_difference_as_percent_of_the_mean_size": 13.6, "mean_absolute_difference_in_changes_between_members_as_percent_of_their_mean_size": 4.6}}}]}